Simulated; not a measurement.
{"material": "I-42m Cu₂ZnGeS₄(001) on Cm AlGa₃N₄(010) [wurtzite (11-20)]", "family": "junctions of semiconductors and insulators", "design": {"substrate": "AlGa3N4", "film": "Cu2ZnGeS4", "fit": 1}, "method": "One abrupt interface between two stoichiometric slabs in vacuum, at 0 K, with the film strained to the substrate. Indices are on the axes of each space group's standard setting. Each crystal was relaxed beforehand in r²SCAN+rVV10 in VASP. The learned potential PET-MAD ranked its faces and endings, and with D3 chose the arrangement, and but for magnetic metals and some other magnets set the film's thinning and inner displacements and each slab's far face, which DFT holds as they are. r²SCAN+rVV10 in our DFT code (PAW, 480 eV, dipole correction) relaxed up to 6 Å on each side of the interface, and the same atoms of each slab alone, for up to three pairs of endings. The values are those of the pair with the highest work of separation less the cost of its two cuts, which is the potential's less what the bare slabs gain in DFT. Band edges are those of the unstrained bulk crystals in HSE06, plus any spin–orbit shift from r²SCAN in VASP, lined up by the atoms' potentials in each slab's middle, and followed to the interface along any field there.", "check_against_measurements": {"summary": "The valence offsets were compared with published measurements on 103 pairs, whatever face was measured, and the conduction offsets on 40, many of them derived from measured gaps. They were 0.91 and 0.93 eV off (root mean square). Half of the valence offsets were within 0.38 eV, but 19 missed by over 1 eV, and the worst by 3.9 eV. Sorted afterwards, those with a face that is said to be made neutral by a partly filled plane, or with a warning of a field, did no better than predicting no change, and those with a gap of over 6 eV were about 1.2 eV off. The work and the dipole are unchecked. About a fifth of the library was added after this comparison: most of its magnets, ordered alloys and semimetals, every crystal of over 24 atoms, and those with Pr, Nd or a noble gas.", "properties": {"valence offset": {"bar": "missed, with a mean error in a change of 0.92 eV, against a bar of 0.35 and 1.76 for predicting no change", "least_change_taken_as_resolved": "0.95 eV"}, "conduction offset": {"bar": "missed, with a mean error in a change of 0.70 eV, against a bar of 0.35 and 1.42 for predicting no change", "least_change_taken_as_resolved": "0.95 eV"}}}, "warnings": ["AlGa₃N₄ is a small ordered cell, which stands for a crystal whose mixed atoms are usually disordered. Its gap and band edges may differ from a random one's by a few tenths of an eV.", "Nothing tests how far the two crystals would react in time, or whether this interface could be grown. Other faces, endings or oxygen contents can give very different values."], "caution": "Some of these results are doubtful; see the notes after them.", "substrate": {"formula": "AlGa3N4", "space_group": "Cm", "lattice_lengths_A": [11.642, 3.161, 5.475], "face": "(010)", "cells_in_the_ending": 1, "outer_planes_before_relaxing": "AlGa₃N₄, AlGa₃N₄ at 1.6 Å", "on_the_relaxed_bare_face": "each element's outermost atom lies at a depth of 0.0 Å for N, 0.2 Å for Ga and 0.3 Å for Al", "hse06_gap_eV": 3.73, "r2scan_rvv10_gap_without_spin_orbit_coupling_eV": 2.87, "spin_orbit_coupling_included": true, "bare_ionisation_energy_eV": 6.68, "bare_electron_affinity_eV": 2.95}, "film": {"formula": "Cu2ZnGeS4", "space_group": "I-42m", "lattice_lengths_A": [5.262, 5.262, 10.58], "face": "(001)", "cells_in_the_ending": 1, "outer_planes_before_relaxing": "Cu, S₂ at 1.3 Å, ZnGe at 2.6 Å (the cut goes through a plane of Cu₂, and leaves it partly filled, with Cu)", "on_the_relaxed_bare_face": "each element's outermost atom lies at a depth of 0.0 Å for Cu, 0.3 Å for S, 1.6 Å for Zn and 1.7 Å for Ge", "note": "The lattice lengths are the unstrained crystal's, and the bare levels the strained film's.", "hse06_gap_eV": 1.66, "r2scan_rvv10_gap_without_spin_orbit_coupling_eV": 0.8, "spin_orbit_coupling_included": true, "bare_ionisation_energy_eV": 5.4, "bare_electron_affinity_eV": 3.74}, "fit": "2 cells of Cu₂ZnGeS₄(001) on 1 of AlGa₃N₄(010), with [010] along [001], in 56.3 Å² and 176 atoms; the film is strained by +4.0% and −2.4% in the plane and −0.9% along its normal", "values": {"valence_offset_eV": 0.71, "conduction_offset_eV": -1.36, "work_of_separation_J_per_m2": 1.26, "shortest_distance_across_A": 1.94, "interface_dipole_eV": -0.57, "alignment": "straddling (type I), with the lower conduction edge in Cu₂ZnGeS₄ and the higher valence edge in Cu₂ZnGeS₄"}, "standard_errors": {}, "definitions": {"valence_offset_eV": "The film's valence edge less the substrate's.", "conduction_offset_eV": "The film's conduction edge less the substrate's.", "work_of_separation_J_per_m2": "The energy to part the interface into two relaxed slabs, with the film still strained.", "shortest_distance_across_A": "The shortest distance between an atom of the substrate and one of the film.", "interface_dipole_eV": "How far joining raises the film's levels against the substrate's, from where a common vacuum level puts them."}, "search": ["the learned potential PET-MAD, with D3's dispersion, relaxed 32 placings, and has a work of separation of 1.30 J/m² for this one", "AlGa₃N₄ ends, before relaxing and in one cell of its face, in AlGa₃N₄, AlGa₃N₄ at 1.6 Å", "Cu₂ZnGeS₄ ends, before relaxing and in one cell of its face, in Cu, S₂ at 1.3 Å, ZnGe at 2.6 Å (the cut goes through a plane of Cu₂, and leaves it partly filled, with Cu)", "AlGa₃N₄'s indices are on its ordered cell's axes, and its (010) is the (11-20) face of its parent wurtzite"], "other_endings": [], "bonding": "shortest distance across 1.94 Å (Cu–N, the film's atom first); contacts within 1.17 times their covalent radii and 0.7 Å of both atoms' shortest: Cu–N 3.6 per nm² at 1.94 Å, S–Ga 5.3 per nm² at 2.48–2.63 Å, S–Al 1.8 per nm² at 2.56 Å", "structure": {"cell_A": [[5.475, 0.0, 0.0], [0.001, 10.274, 0.0], [0.0, 0.0, 57.6]], "symbols": "Ga Ga Ga Al N N N N Ga Ga Ga Al N N N N Ga Ga Ga Al N N N N Ga Ga Ga Al N N N N Ga Ga Ga Al N N N N Ga Ga Ga Al N N N N Ga Ga Ga Al N N N N Ga Ga Ga Al N N N N Ga Ga Ga Al N N N N Ga Ga Ga Al N N N N Ga Ga Ga Al N N N N Ga Ga Ga Al N N N N Cu S S Zn Ge S S Cu Cu S S Zn Ge S S Cu Cu S S Zn Ge S S Cu Cu S S Zn Ge S S Cu Cu S S Zn Ge S S Cu Cu S S Zn Ge S S Cu Cu S S Zn Ge S S Cu Cu S S Zn Ge S S Cu Cu S S Zn Ge S S Cu Cu S S Zn Ge S S Cu", "substrate_atoms": 96, "positions_from_the_learned_potential_A": [[2.54, 5.03, 7.26], [1.08, 2.45, 7.28], [2.56, 10.17, 7.27], [1.09, 7.61, 7.3], [2.76, 3.22, 7.12], [0.88, 0.65, 7.01], [2.71, 8.36, 7.07], [0.9, 5.85, 7.06], [5.45, 0.0, 8.58], [3.67, 7.72, 8.59], [5.46, 5.15, 8.58], [3.66, 2.59, 8.62], [0.04, 8.32, 8.65], [3.65, 5.78, 8.63], [5.44, 3.2, 8.63], [3.65, 0.69, 8.62], [2.73, 5.14, 10.23], [0.92, 2.58, 10.24], [2.74, 0.01, 10.24], [0.92, 7.72, 10.24], [2.78, 3.17, 10.22], [0.9, 0.63, 10.2], [2.71, 8.34, 10.22], [0.91, 5.81, 10.21], [5.48, 10.27, 11.8], [3.65, 7.72, 11.8], [0.01, 5.16, 11.8], [3.65, 2.59, 11.8], [0.04, 8.31, 11.8], [3.65, 5.77, 11.8], [5.44, 3.21, 11.8], [3.66, 0.69, 11.8], [2.74, 5.14, 13.38], [0.91, 2.58, 13.38], [2.75, 0.02, 13.38], [0.92, 7.72, 13.38], [2.78, 3.17, 13.38], [0.91, 0.64, 13.38], [2.7, 8.34, 13.38], [0.92, 5.83, 13.38], [5.48, 10.27, 14.96], [3.65, 7.72, 14.96], [0.01, 5.16, 14.96], [3.65, 2.59, 14.96], [0.04, 8.31, 14.96], [3.65, 5.77, 14.96], [5.44, 3.21, 14.96], [3.66, 0.69, 14.96], [2.74, 5.14, 16.54], [0.91, 2.58, 16.54], [2.75, 0.02, 16.54], [0.92, 7.72, 16.54], [2.78, 3.17, 16.54], [0.91, 0.64, 16.54], [2.7, 8.34, 16.54], [0.92, 5.83, 16.54], [5.48, 10.27, 18.12], [3.65, 7.72, 18.12], [0.01, 5.16, 18.12], [3.65, 2.59, 18.12], [0.04, 8.31, 18.12], [3.65, 5.77, 18.12], [5.44, 3.21, 18.12], [3.66, 0.69, 18.12], [2.74, 5.14, 19.7], [0.92, 2.58, 19.69], [2.75, 0.02, 19.7], [0.92, 7.72, 19.69], [2.78, 3.18, 19.69], [0.91, 0.64, 19.7], [2.7, 8.35, 19.69], [0.92, 5.82, 19.7], [5.47, 0.01, 21.28], [3.67, 7.72, 21.25], [0.0, 5.16, 21.28], [3.66, 2.58, 21.26], [0.05, 8.32, 21.26], [3.64, 5.78, 21.27], [5.45, 3.21, 21.27], [3.65, 0.69, 21.27], [2.73, 5.16, 22.89], [0.94, 2.58, 22.84], [2.75, 0.04, 22.9], [0.94, 7.72, 22.83], [2.79, 3.2, 22.84], [0.92, 0.64, 22.88], [2.72, 8.36, 22.84], [0.91, 5.82, 22.88], [5.34, 10.23, 24.37], [3.77, 7.62, 24.26], [5.36, 5.09, 24.36], [3.76, 2.53, 24.29], [0.05, 8.35, 24.36], [3.63, 5.79, 24.43], [0.01, 3.21, 24.41], [3.66, 0.74, 24.4], [1.79, 7.07, 50.59], [0.35, 8.57, 50.3], [3.24, 0.44, 50.3], [4.53, 7.08, 48.97], [1.79, 9.65, 48.93], [0.48, 0.64, 47.58], [3.11, 8.39, 47.59], [4.53, 9.65, 46.33], [1.79, 7.09, 46.28], [3.2, 0.7, 45.02], [0.37, 8.32, 45.02], [1.79, 9.65, 43.68], [4.52, 7.08, 43.68], [3.21, 8.33, 42.35], [0.37, 0.7, 42.35], [1.79, 7.08, 41.07], [4.53, 9.65, 41.05], [0.46, 8.4, 39.78], [3.11, 0.62, 39.78], [4.52, 7.08, 38.44], [1.79, 9.65, 38.44], [0.47, 0.62, 37.1], [3.11, 8.41, 37.1], [4.53, 9.65, 35.82], [1.79, 7.09, 35.81], [3.2, 0.7, 34.53], [0.37, 8.32, 34.53], [1.79, 9.65, 33.2], [4.52, 7.08, 33.2], [3.21, 8.33, 31.86], [0.37, 0.7, 31.86], [1.79, 7.08, 30.58], [4.55, 9.63, 30.57], [0.47, 8.39, 29.28], [3.11, 0.62, 29.34], [4.48, 7.06, 27.94], [1.8, 9.67, 27.98], [0.51, 0.65, 26.66], [3.15, 8.48, 26.66], [1.25, 2.58, 25.73], [1.79, 1.94, 50.59], [0.35, 3.43, 50.3], [3.24, 5.58, 50.3], [4.53, 1.94, 48.97], [1.79, 4.51, 48.93], [0.48, 5.78, 47.58], [3.11, 3.25, 47.59], [4.53, 4.52, 46.33], [1.79, 1.95, 46.28], [3.2, 5.83, 45.02], [0.37, 3.19, 45.02], [1.79, 4.51, 43.68], [4.52, 1.94, 43.68], [3.21, 3.19, 42.35], [0.37, 5.84, 42.35], [1.79, 1.95, 41.07], [4.53, 4.52, 41.05], [0.46, 3.27, 39.78], [3.11, 5.76, 39.78], [4.52, 1.94, 38.44], [1.78, 4.51, 38.44], [0.47, 5.76, 37.1], [3.11, 3.27, 37.1], [4.53, 4.51, 35.82], [1.79, 1.95, 35.81], [3.2, 5.83, 34.53], [0.37, 3.19, 34.53], [1.79, 4.51, 33.2], [4.52, 1.94, 33.2], [3.21, 3.19, 31.86], [0.37, 5.84, 31.86], [1.77, 1.97, 30.59], [4.55, 4.49, 30.56], [0.47, 3.26, 29.25], [3.12, 5.74, 29.31], [4.48, 1.9, 27.95], [1.8, 4.54, 27.94], [0.53, 5.83, 26.64], [3.15, 3.3, 26.63], [1.28, 7.76, 25.7]], "relaxed_positions_A": [[2.54, 5.03, 7.26], [1.08, 2.45, 7.28], [2.56, 10.17, 7.27], [1.09, 7.61, 7.3], [2.76, 3.22, 7.12], [0.88, 0.65, 7.01], [2.71, 8.36, 7.07], [0.9, 5.85, 7.06], [5.45, 0.0, 8.58], [3.67, 7.72, 8.59], [5.46, 5.15, 8.58], [3.66, 2.59, 8.62], [0.04, 8.32, 8.65], [3.65, 5.78, 8.63], [5.44, 3.2, 8.63], [3.65, 0.69, 8.62], [2.73, 5.14, 10.23], [0.92, 2.58, 10.24], [2.74, 0.01, 10.24], [0.92, 7.72, 10.24], [2.78, 3.17, 10.22], [0.9, 0.63, 10.2], [2.71, 8.34, 10.22], [0.91, 5.81, 10.21], [5.48, 10.27, 11.8], [3.65, 7.72, 11.8], [0.01, 5.16, 11.8], [3.65, 2.59, 11.8], [0.04, 8.31, 11.8], [3.65, 5.77, 11.8], [5.44, 3.21, 11.8], [3.66, 0.69, 11.8], [2.74, 5.14, 13.38], [0.91, 2.58, 13.38], [2.75, 0.02, 13.38], [0.92, 7.72, 13.38], [2.78, 3.17, 13.38], [0.91, 0.64, 13.38], [2.7, 8.34, 13.38], [0.92, 5.83, 13.38], [5.48, 10.27, 14.96], [3.65, 7.72, 14.96], [0.01, 5.16, 14.96], [3.65, 2.59, 14.96], [0.04, 8.31, 14.96], [3.65, 5.77, 14.96], [5.44, 3.21, 14.96], [3.66, 0.69, 14.96], [2.74, 5.14, 16.54], [0.91, 2.58, 16.54], [2.75, 0.02, 16.54], [0.92, 7.72, 16.54], [2.78, 3.17, 16.54], [0.91, 0.64, 16.54], [2.7, 8.34, 16.54], [0.92, 5.83, 16.54], [5.48, 10.27, 18.12], [3.65, 7.72, 18.12], [0.01, 5.16, 18.12], [3.65, 2.59, 18.12], [0.04, 8.31, 18.12], [3.65, 5.77, 18.12], [5.44, 3.21, 18.12], [3.66, 0.69, 18.12], [2.74, 5.14, 19.7], [0.92, 2.58, 19.69], [2.75, 0.03, 19.7], [0.92, 7.72, 19.69], [2.78, 3.18, 19.69], [0.92, 0.64, 19.7], [2.71, 8.35, 19.69], [0.92, 5.82, 19.7], [5.47, 0.01, 21.28], [3.67, 7.72, 21.25], [0.01, 5.16, 21.28], [3.67, 2.59, 21.26], [0.05, 8.32, 21.26], [3.65, 5.78, 21.27], [5.46, 3.21, 21.27], [3.66, 0.69, 21.27], [2.74, 5.16, 22.9], [0.95, 2.58, 22.84], [2.75, 0.05, 22.9], [0.95, 7.73, 22.83], [2.79, 3.21, 22.84], [0.92, 0.64, 22.88], [2.72, 8.37, 22.84], [0.92, 5.83, 22.88], [5.35, 10.24, 24.37], [3.77, 7.63, 24.26], [5.38, 5.1, 24.37], [3.78, 2.54, 24.28], [0.05, 8.35, 24.36], [3.64, 5.8, 24.43], [0.01, 3.22, 24.41], [3.67, 0.75, 24.4], [1.78, 7.06, 50.62], [0.34, 8.56, 50.33], [3.23, 0.43, 50.34], [4.52, 7.06, 49.01], [1.78, 9.63, 48.97], [0.47, 0.63, 47.62], [3.1, 8.37, 47.62], [4.52, 9.64, 46.37], [1.79, 7.07, 46.32], [3.2, 0.68, 45.06], [0.37, 8.31, 45.06], [1.78, 9.63, 43.72], [4.52, 7.07, 43.72], [3.2, 8.32, 42.38], [0.37, 0.69, 42.38], [1.78, 7.07, 41.1], [4.52, 9.64, 41.09], [0.46, 8.39, 39.81], [3.1, 0.61, 39.81], [4.52, 7.07, 38.47], [1.78, 9.64, 38.48], [0.46, 0.61, 37.14], [3.11, 8.39, 37.14], [4.52, 9.64, 35.86], [1.79, 7.07, 35.85], [3.2, 0.68, 34.57], [0.37, 8.31, 34.57], [1.78, 9.63, 33.23], [4.52, 7.07, 33.23], [3.2, 8.32, 31.9], [0.37, 0.69, 31.9], [1.78, 7.08, 30.62], [4.54, 9.63, 30.6], [0.45, 8.38, 29.32], [3.09, 0.61, 29.37], [4.46, 7.06, 27.98], [1.79, 9.65, 28.01], [0.46, 0.62, 26.7], [3.14, 8.47, 26.68], [1.2, 2.51, 25.76], [1.78, 1.92, 50.62], [0.34, 3.42, 50.33], [3.23, 5.57, 50.34], [4.52, 1.93, 49.01], [1.78, 4.5, 48.97], [0.47, 5.76, 47.62], [3.1, 3.24, 47.62], [4.52, 4.5, 46.37], [1.79, 1.94, 46.32], [3.2, 5.82, 45.06], [0.37, 3.17, 45.06], [1.78, 4.5, 43.72], [4.52, 1.93, 43.72], [3.2, 3.18, 42.38], [0.37, 5.83, 42.38], [1.78, 1.93, 41.1], [4.52, 4.5, 41.09], [0.46, 3.25, 39.81], [3.1, 5.74, 39.81], [4.52, 1.93, 38.47], [1.78, 4.5, 38.48], [0.46, 5.75, 37.14], [3.11, 3.26, 37.14], [4.52, 4.5, 35.86], [1.78, 1.93, 35.85], [3.2, 5.82, 34.57], [0.37, 3.17, 34.57], [1.78, 4.5, 33.23], [4.52, 1.93, 33.23], [3.2, 3.18, 31.9], [0.37, 5.83, 31.9], [1.76, 1.96, 30.63], [4.54, 4.49, 30.59], [0.45, 3.25, 29.3], [3.1, 5.74, 29.34], [4.46, 1.91, 27.98], [1.79, 4.52, 27.97], [0.49, 5.81, 26.68], [3.12, 3.28, 26.65], [1.27, 7.7, 25.73]], "largest_force_eV_per_A": 0.047}, "notes_on_the_results": {"known_limit": "Our DFT code often warns that a k-mesh, which is shifted off Γ, lacks the crystal's symmetry. For 107 bulk crystals with that warning, the HSE06 gaps were within 0.1 eV of VASP's. Its effect on the slabs is untested. ", "warnings": ["Cu₂ZnGeS₄'s bare levels, and so the dipole, are those of its partly filled plane, and may be far from a real surface's. So may the line-up, where the crystals hardly bond."]}, "run_times": ["structure search with the learned potential PET-MAD and D3 (176 atoms): 497 s on 16 vCPUs (AMD EPYC).", "r²SCAN+rVV10 potentials and edges of a bulk crystal in our DFT code, 2 runs (8 atoms): 7 to 8 s each on 16 vCPUs (AMD EPYC, Intel Xeon).", "HSE06 band edges of a bulk crystal in our DFT code, 2 runs (8 atoms): 14 to 18 s each on 16 vCPUs (AMD EPYC, Intel Xeon).", "r²SCAN+rVV10 relaxation of a slab in our DFT code, 3 runs (80 to 176 atoms): 97 to 641 s each on 16 vCPUs (AMD EPYC).", "r²SCAN+rVV10 single point of a slab in our DFT code, 3 runs (80 to 176 atoms): 28 to 235 s each on 16 vCPUs (AMD EPYC)."]}